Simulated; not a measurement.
{"reaction": "Nb(CH3)3Cl2 + AlH3 → NbH(CH3)3Cl + AlH2Cl", "what": "Exchange of ligands in the gas: Cl on Nb changes places with H on the Al of AlH3.", "about": "One reaction of two uncharged molecules in the gas. The first is a precursor for atomic layer or chemical vapour deposition, a fragment of one or the product of its earlier exchanges, and the other a co-reactant, etchant, by-product or radical that it may meet. Such reactions run where doses overlap, and are only analogues of those on a surface. The reaction was listed by rule, so the same pair may react faster in another way, and its molecules may never have been made. Each is taken as a monomer, though some, such as BH3 and many of Al's, dimerise. Formulas show which atoms are joined, and no multiple bonds.", "method": {"program": "PySCF 2.15.1, in Gaussian basis sets with density fitting. Elements beyond Kr have scalar-relativistic core potentials, and lighter ones no relativity.", "search": "The learned potential OrbMol-v2 searched each molecule's shapes, conformers and spins. It sought the path from random guesses with the bonds half made, and by drawing the free molecules together, and followed each saddle down on both sides. Isomers of one complex are taken to interconvert freely.", "structures": "The lowest few forms of each molecule and the lowest path's saddles were relaxed in ωB97X-D3(BJ), in def2-TZVP with def2-SVP on C and H. So were that path's intermediates, and the reactants' complex and the deepest one where the potential binds them by over 34 kJ/mol, in one whole spin. That functional also gave the harmonic vibrations (by finite differences), the dipoles, the Mayer bond orders and the Hirshfeld charges, whose free atoms are spherical, spin-restricted Hartree–Fock ones.", "energies": "Single points on those structures in def2-TZVPD, with no counterpoise correction. ωB97M-V is the main method, and each molecule has the spin that is lowest in it. Open shells are unrestricted, and so is a singlet saddle, pair's complex or molecule with a partly filled d shell, where ωB97X-D3(BJ) finds that lower. Those states were tested for stability only in that functional, from which the others start. The d⁰ molecules of Cr, Ru and Os were tested too, unless a doubt says otherwise, but are taken as open shells only where all four functionals prefer that by 8 kJ/mol or more, since exact exchange favours it. Other singlet molecules are restricted and untested. r²SCAN has no exact exchange, and usually puts barriers too low. Spin–orbit coupling is left out, but for the levels of free O, OH and halogen atoms, which are from separate first-order PBE0 runs in our DFT code.", "CCSD(T)": "On restricted Hartree–Fock orbitals with a frozen core, in def2-TZVPP, plus MP2's change on going to def2-QZVPP. It isn't extrapolated to a complete basis. Transition metals' outer s and p shells, and the d shells of Ga to Br and In to I, are correlated in these valence bases with no counterpoise correction, which overbinds their saddles and complexes (by up to 26 kJ/mol, or 39%, in a few tests in MP2).", "thermal_terms": "Ideal gases at 1 bar, of rigid rotors with unscaled harmonic vibrations, each in one conformer. The entropy of modes under about 100 cm⁻¹ is damped by Grimme's formula. All the methods share these terms.", "rates": "Transition-state theory from the free reactants over each saddle, with Eckart's tunnelling. That is in series with their meeting, as hard spheres 5 Å across, and with the products' parting, by detailed balance with such a meeting (or for a single product, with its falling apart at kT/h). They're forward rates, in the limit of high pressure, with any complex in a steady state. An error of 10 kJ/mol changes one eightfold at 300 °C. The shared entropies' error can be tenfold too, and isn't in the spread."}, "known_errors": ["Against measurements on small molecules, ωB97M-V missed three of our five marks. Its reaction enthalpies are off by 7 kJ/mol on average (8%) in 27 cases with no transition metal, which passed, and by 20 (24%) in 14 with one, which missed. Its 16 rates of abstraction are off threefold on average, which passed. Its 12 other rates are off twentyfold, and their changes between like cases by 106%, which missed. The worst are its only two of transition metals: Ti(NMe2)4 with NH3 is ten million times too slow, for no known reason, and Fe(CO)4 with H2, which changes spin, 20,000 times too fast. Its 20 activation energies are off by 7 kJ/mol (42%), which missed. In that order CCSD(T), which lacks that Ti case, is off by 6%, 16%, elevenfold, eightfold and 21%. Four more cases have no calculated rate. Nearly all the rates are of silanes and germanes, and none is of Mo, W, Ru, Rh or Ir, nor of an exchange between centres, a silylation, an addition to an oxo or a transfer of O.", "In 47 random cases with a rate, most of them small, a separate search from other random starts gave one over ten times higher in 1 (2%), by 300,000 times, and over ten times lower in 2.", "DFT refines only the potential's lowest saddle for a stage, unless that fails. "], "molecules": {"Nb(CH3)3Cl2": {"spin": "singlet", "reacting_bonds": ["Nb–Cl 2.32 Å, order 1.15"], "charges_e": ["Nb +0.79"], "dipole_D": 0.05, "symmetry_number": 6}, "AlH3": {"spin": "singlet", "reacting_bonds": ["Al–H 1.59 Å, order 0.95"], "charges_e": ["Al +0.49"], "dipole_D": 0.0, "symmetry_number": 6}, "NbH(CH3)3Cl": {"spin": "singlet", "reacting_bonds": ["Nb–H 1.72 Å, order 0.94"], "charges_e": ["Nb +0.75"], "dipole_D": 1.28, "symmetry_number": 1}, "AlH2Cl": {"spin": "singlet", "reacting_bonds": ["Al–Cl 2.10 Å, order 1.18"], "charges_e": ["Al +0.52"], "dipole_D": 1.3, "symmetry_number": 2}}, "reaction_enthalpy_at_298_K_kJ_mol": {"ωB97M-V": -2.4, "PW6B95-D3(BJ)": 5.0, "PBE0-D3(BJ)": 1.9, "r²SCAN-D4": 6.2, "CCSD(T)": 3.5, "range": "8.6 kJ/mol, of values near zero", "signs": "differ"}, "of_which_zero_point_kJ_mol": 4.7, "reaction_entropy_at_298_K_J_mol_K": 20.7, "ωB97M-V_reaction_free_energy_at_1_bar_kJ_mol": {"100 °C": -11.0, "200 °C": -14.5, "300 °C": -18.1, "400 °C": -21.9}, "paths": [{"whole_spin": "singlet", "tries": 64, "path": "The lowest found. A lower one may exist.", "stages": [{"no_barrier": "On the potential the free reactants can fall together into an intermediate with both the old and the new bonds with no barrier. ωB97X-D3(BJ) single points at 27 places on that approach, from +2 to -132 kJ/mol over those molecules in their lowest spins, show none over 4 kJ/mol, though one between two of them wouldn't show, and that functional and basis tend to bind more than ωB97M-V does."}, {"no_barrier": "On the potential the free products can fall together into an intermediate with both the old and the new bonds with no barrier. ωB97X-D3(BJ) single points at 25 places on that approach, from +10 to -138 kJ/mol over those molecules in their lowest spins, show none over 4 kJ/mol, though one between two of them wouldn't show, and that functional and basis tend to bind more than ωB97M-V does."}], "lowest_complexes_found": [{"what": "the products' complex", "enthalpy_over_the_free_reactants_at_298_K_kJ_mol": {"ωB97M-V": -117.2, "PW6B95-D3(BJ)": -124.2, "PBE0-D3(BJ)": -126.9, "r²SCAN-D4": -119.5, "range": "9.7 kJ/mol, 8% of their mean size", "signs": "agree"}, "entropy_at_298_K_J_mol_K": -155.9, "parting": ["Nb–Cl 3.90 Å, order 0.04", "Al–H 1.69 Å, order 0.46"], "forming": ["Nb–H 1.88 Å, order 0.47", "Al–Cl 2.11 Å, order 1.12"], "other_bonds_between_the_two": ["Nb–Al 2.76 Å, order 0.47", "Nb–H 1.90 Å, order 0.47"], "charge_on_the_first_reactants_atoms_e": -0.05}, {"what": "an intermediate with both the old and the new bonds", "enthalpy_over_the_free_reactants_at_298_K_kJ_mol": {"ωB97M-V": -102.4, "PW6B95-D3(BJ)": -108.7, "PBE0-D3(BJ)": -108.6, "r²SCAN-D4": -104.9, "range": "6.3 kJ/mol, 6% of their mean size", "signs": "agree"}, "entropy_at_298_K_J_mol_K": -159.3, "parting": ["Nb–Cl 2.61 Å, order 0.55", "Al–H 1.66 Å, order 0.44"], "forming": ["Nb–H 1.87 Å, order 0.49", "Al–Cl 2.22 Å, order 0.70"], "other_bonds_between_the_two": ["Nb–Al 3.10 Å, order 0.24"], "charge_on_the_first_reactants_atoms_e": 0.1}, {"what": "the reactants' complex", "enthalpy_over_the_free_reactants_at_298_K_kJ_mol": {"ωB97M-V": -66.1, "PW6B95-D3(BJ)": -75.5, "PBE0-D3(BJ)": -74.2, "r²SCAN-D4": -69.8, "range": "9.4 kJ/mol, 13% of their mean size", "signs": "agree"}, "entropy_at_298_K_J_mol_K": -161.6, "parting": ["Nb–Cl 2.31 Å, order 1.12", "Al–H 1.69 Å, order 0.43"], "forming": ["Nb–H 1.87 Å, order 0.49", "Al–Cl 3.39 Å, order 0.00"], "other_bonds_between_the_two": ["Nb–Al 2.82 Å, order 0.36", "C–Al 2.09 Å, order 0.57"], "charge_on_the_first_reactants_atoms_e": 0.11}]}], "rates": {"no_saddle": "The methods enter only by the reaction's free energy, so their agreement says nothing of the rate's error.", "°C": [100, 200, 300, 400], "log10_rate_constant_cm3_per_molecule_and_s": {"ωB97M-V": [-9.4, -9.3, -9.3, -9.2], "PW6B95-D3(BJ)": [-9.5, -9.4, -9.3, -9.3], "PBE0-D3(BJ)": [-9.4, -9.4, -9.3, -9.3], "r²SCAN-D4": [-9.6, -9.4, -9.3, -9.3], "CCSD(T)": [-9.5, -9.4, -9.3, -9.3], "range": [0.2, 0.1, 0.0, 0.1]}, "ωB97M-V_log10_chance_per_collision": [0.0, 0.0, 0.0, 0.0], "ωB97M-V_limited_at_300_°C_by": "the reactants' meeting, so this is only a ceiling, and the need to line up can make the real rate far lower"}, "run_times": ["search over shapes, conformers and spins, with the learned potential OrbMol-v2, 4 runs (4 to 15 atoms): 13 to 43 s each on 4 vCPUs (AMD EPYC, Intel Xeon).", "ωB97X-D3(BJ) relaxations and vibrations, and single points in four functionals, in PySCF, 2 runs (15 atoms): 662 to 761 s each on 8 vCPUs (AMD EPYC, Intel Xeon).", "ωB97X-D3(BJ) relaxations and vibrations, and single points in four functionals, in PySCF, 2 runs (4 atoms): 15 to 25 s each on 4 vCPUs (AMD EPYC).", "search for a reaction's path, with the learned potential OrbMol-v2 (19 atoms): 350 s on 16 vCPUs (AMD EPYC).", "ωB97X-D3(BJ) single points along a path, in PySCF, 2 runs (19 atoms): 386 to 405 s each on 8 vCPUs (AMD EPYC).", "ωB97X-D3(BJ) relaxation of a complex, its vibrations, and single points in four functionals, in PySCF, 3 runs (19 atoms): 1,147 to 1,277 s each on 8 vCPUs (AMD EPYC).", "CCSD(T) in a triple-zeta basis, and MP2 in that and a quadruple-zeta one, in PySCF, 2 runs (15 atoms): 1,477 to 2,659 s each on 16 vCPUs (AMD EPYC, Intel Xeon).", "CCSD(T) in a triple-zeta basis, and MP2 in that and a quadruple-zeta one, in PySCF, 2 runs (4 atoms): 7 to 17 s each on 4 vCPUs (AMD EPYC)."]}